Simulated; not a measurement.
{"formula": "YPt3Ga4", "space_group": "P4/mmm", "property": "orbital make-up of the electronic states", "method": {"name": "r²SCAN, with Löwdin's projections of the states", "program": "our DFT code", "known_error": "In our tests on 61 crystals, our DFT code and VASP agreed within 0.05 eV on a centre and 1 point on a share nine times in ten, but another choice of orbitals often changes a share by 10 to 60% of itself, and typically moves a centre by 0.1 eV, or by 0.3 for an early metal's d and 0.7 for a metal's p."}, "notes": ["Our DFT code projects the states on free atoms' orbitals, made orthogonal by Löwdin's method, and our own script averages over energy, so counts and shares are approximate.", "A shell's centre is the mean energy of the middle 80% of its filled states, over all its element's atoms, and its marks are the means around their 10% and 90% points. Its count includes its share of the bonds, so a formally empty shell has one too.", "Energies are from the Fermi level, and states are counted down to −12 eV, or −17 for Y 4d, Ga 4s and Ga 4p. A shell may have gaps between its marks, so its centre is a mean and needn't be a level. Weight in a distant band can pull a mark far out, and the centre too.", "Densities of states are of both spins, and are converged to about 5%, except beside narrow peaks and in dips. Those at the Fermi level are averaged over about 0.1 eV, so beside a steep edge they take in its tail.", "The rest of the states lies in shells that aren't named, such as most elements' outer s, or in no orbital, as between the atoms. Most metals' empty p shells aren't projected on, so their neighbours' counts and shares take in part of that weight.", "The d shell of Y is wide enough to take in part of the neighbours' states, so its weight in the filled states and at the Fermi level can be too high.", "These states are calculated without spin–orbit coupling, which would split Pt 5d."], "values": {"filled_shells": {"Y 4d": {"electrons_per_atom": 1.8, "centre_eV": -2.75, "lower_mark_eV": -6.2, "upper_mark_eV": -0.3}, "Pt 5d": {"electrons_per_atom": 9.0, "centre_eV": -3.86, "lower_mark_eV": -5.6, "upper_mark_eV": -2.1}, "Ga 4s": {"electrons_per_atom": 1.1, "centre_eV": -7.05, "lower_mark_eV": -10.0, "upper_mark_eV": -1.9}, "Ga 4p": {"electrons_per_atom": 2.1, "centre_eV": -4.07, "lower_mark_eV": -8.4, "upper_mark_eV": -0.6}}, "states_at_the_fermi_level_per_eV_per_atom": 0.44, "mean_states_per_eV_per_atom_in_ranges_from_the_fermi_level": {"−1.5 to 0 eV": 0.44, "−0.3 to 0 eV": 0.44, "0 to 0.3 eV": 0.45, "0 to 1.5 eV": 0.37}, "shares_at_the_fermi_level_percent": {"Ga 4p": 40, "Pt 5d": 23, "Y 4d": 20, "Ga 4s": 7, "the rest": 11}, "states_at_the_fermi_level_per_eV_per_atom_of_its_element": {"Y 4d": 0.7, "Pt 5d": 0.27, "Ga 4s": 0.062, "Ga 4p": 0.35}}, "structure": {"cell": {"a": 4.066, "c": 8.796}, "sites": [["Y", "1a", 0, 0, 0], ["Pt", "1b", 0, 0, 0.5], ["Pt", "2h", 0.5, 0.5, 0.1509], ["Ga", "4i", 0, 0.5, 0.3233]], "relaxed_in": "r²SCAN", "starting_structure": "a guess, made by putting other elements into a known structure and scaling its cell"}, "ground_state": {"method": "r²SCAN", "program": "our DFT code", "energy_above_hull_meV_per_atom": 42, "magnetic_order": "none"}, "notes_on_the_results": {"notes": ["Within 1.5 eV of the Fermi level the density of states, per eV and atom and averaged over about 0.1 eV, is highest (0.48) at −0.40 eV. Within 1.5 eV of the Fermi level it is lowest (0.30) at +1.25 eV."]}, "run_times": {"this_property": ["Our DFT code, r²SCAN single point with density of states (8 atoms, 324 k-points, 2,048-point k-mesh for the density of states): 17 s on 16 vCPUs (AMD EPYC)."]}}